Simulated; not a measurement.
{"material": "R-3m TlErS₂(0001) on I4₁/amd ScVO₄(100)", "family": "junctions of semiconductors and insulators", "design": {"substrate": "ScVO4", "film": "TlErS2", "fit": 1}, "method": "One abrupt interface between two stoichiometric slabs in vacuum, at 0 K, with the film strained to the substrate. Indices are on the axes of each space group's standard setting. Each crystal was relaxed beforehand in r²SCAN+rVV10 in VASP. The learned potential PET-MAD ranked its faces and endings, and with D3 chose the arrangement, and but for magnetic metals and some other magnets set the film's thinning and inner displacements and each slab's far face, which DFT holds as they are. r²SCAN+rVV10 in our DFT code (PAW, 480 eV, dipole correction) relaxed up to 6 Å on each side of the interface, and the same atoms of each slab alone, for up to three pairs of endings. The values are those of the pair with the highest work of separation less the cost of its two cuts, which is the potential's less what the bare slabs gain in DFT. Band edges are those of the unstrained bulk crystals in HSE06, plus any spin–orbit shift from r²SCAN in VASP, lined up by the atoms' potentials in each slab's middle, and followed to the interface along any field there.", "check_against_measurements": {"summary": "The valence offsets were compared with published measurements on 103 pairs, whatever face was measured, and the conduction offsets on 40, many of them derived from measured gaps. They were 0.91 and 0.93 eV off (root mean square). Half of the valence offsets were within 0.38 eV, but 19 missed by over 1 eV, and the worst by 3.9 eV. Sorted afterwards, those with a face that is said to be made neutral by a partly filled plane, or with a warning of a field, did no better than predicting no change, and those with a gap of over 6 eV were about 1.2 eV off. The work and the dipole are unchecked. About a fifth of the library was added after this comparison: most of its magnets, ordered alloys and semimetals, every crystal of over 24 atoms, and those with Pr, Nd or a noble gas.", "properties": {"valence offset": {"bar": "missed, with a mean error in a change of 0.92 eV, against a bar of 0.35 and 1.76 for predicting no change", "least_change_taken_as_resolved": "0.95 eV"}, "conduction offset": {"bar": "missed, with a mean error in a change of 0.70 eV, against a bar of 0.35 and 1.42 for predicting no change", "least_change_taken_as_resolved": "0.95 eV"}}}, "known_limit": "Where our DFT code holds a lanthanide's 4f shell in the core, it uses pslibrary's PAW files with an added f projector. That projector was set by agreement with VASP, so a repeat in VASP isn't wholly independent.", "warnings": ["The 4f electrons of Er are held in the core, as for a trivalent atom, by pslibrary's PAW files with an added f projector that was set by agreement with VASP.", "Nothing tests how far the two crystals would react in time, or whether this interface could be grown. Other faces, endings or oxygen contents can give very different values."], "caution": "Some of these results are doubtful; see the notes after them.", "substrate": {"formula": "ScVO4", "space_group": "I4_1/amd", "lattice_lengths_A": [6.775, 6.775, 6.118], "face": "(100)", "cells_in_the_ending": 1, "outer_planes_before_relaxing": "O₂, Sc₂V₂O₄ at 1.3 Å, O₂ at 2.6 Å", "on_the_relaxed_bare_face": "each element's outermost atom lies at a depth of 0.0 Å for O, 1.1 Å for V and 1.4 Å for Sc", "hse06_gap_eV": 4.14, "r2scan_rvv10_gap_without_spin_orbit_coupling_eV": 2.99, "spin_orbit_coupling_included": false, "bare_ionisation_energy_eV": 8.91, "bare_electron_affinity_eV": 4.77}, "film": {"formula": "TlErS2", "space_group": "R-3m", "lattice_lengths_A": [3.945, 3.945, 22.409], "face": "(0001)", "cells_in_the_ending": 2, "outer_planes_before_relaxing": "Tl, S₂ at 2.3 Å", "on_the_relaxed_bare_face": "each element's outermost atom lies at a depth of 0.0 Å for Tl, 1.8 Å for S and 3.3 Å for Er", "note": "The lattice lengths are the unstrained crystal's, and the bare levels the strained film's.", "hse06_gap_eV": 1.81, "r2scan_rvv10_gap_without_spin_orbit_coupling_eV": 1.59, "spin_orbit_coupling_included": true, "bare_ionisation_energy_eV": 4.17, "bare_electron_affinity_eV": 2.36}, "fit": "6 cells of TlErS₂(0001) on 2 of ScVO₄(100), with [1-100] along [010], in 82.9 Å² and 216 atoms; the film is strained by +3.4% and −0.9% in the plane and −0.8% along its normal", "values": {"valence_offset_eV": 3.96, "conduction_offset_eV": 1.63, "work_of_separation_J_per_m2": 0.2, "shortest_distance_across_A": 3.01, "interface_dipole_eV": -0.78, "alignment": "staggered (type II), with the lower conduction edge in ScVO₄ and the higher valence edge in TlErS₂"}, "standard_errors": {"valence_offset_eV": 0.2, "conduction_offset_eV": 0.2, "interface_dipole_eV": 0.2}, "definitions": {"valence_offset_eV": "The film's valence edge less the substrate's.", "conduction_offset_eV": "The film's conduction edge less the substrate's.", "work_of_separation_J_per_m2": "The energy to part the interface into two relaxed slabs, with the film still strained.", "shortest_distance_across_A": "The shortest distance between an atom of the substrate and one of the film.", "interface_dipole_eV": "How far joining raises the film's levels against the substrate's, from where a common vacuum level puts them.", "standard_errors": "Rough allowances for tied endings, a field in a slab, charge in r²SCAN's bands or a semimetal's gap on the k-mesh. They aren't statistical, and leave out the method's own error."}, "search": ["the learned potential PET-MAD, with D3's dispersion, relaxed 32 placings, and has a work of separation of 0.34 J/m² for this one", "ScVO₄ ends, before relaxing and in one cell of its face, in O₂, Sc₂V₂O₄ at 1.3 Å, O₂ at 2.6 Å", "TlErS₂(0001) is made neutral by a partly filled outer plane, and ends, before relaxing and in 2 cells of its face, in Tl, S₂ at 2.3 Å", "the potential has no spin, and was given Y in place of Er"], "other_endings": [], "bonding": "shortest distance across 3.01 Å (Tl–O, the film's atom first); contacts within 1.17 times their covalent radii and 0.7 Å of both atoms' shortest: none", "structure": {"cell_A": [[0.0, 6.775, 0.0], [-12.235, 0.0, 0.0], [0.0, 0.0, 57.6]], "symbols": "O O Sc Sc V V O O O O O O O O Sc Sc V V O O O O O O O O Sc Sc V V O O O O O O O O Sc Sc V V O O O O O O O O Sc Sc V V O O O O O O O O Sc Sc V V O O O O O O O O Sc Sc V V O O O O O O O O Sc Sc V V O O O O O O O O Sc Sc V V O O O O O O O O Sc Sc V V O O O O O O O O Sc Sc V V O O O O O O O O Sc Sc V V O O O O O O Tl S S Er Er S S Tl Tl S S Er Er S S Tl Tl S S Er Er S S Tl Tl S S Er Er S S Tl Tl S S Er Er S S Tl Tl S S Er Er S S Tl Tl S S Er Er S S Tl Tl S S Er Er S S Tl Tl S S Er Er S S Tl", "substrate_atoms": 144, "positions_from_the_learned_potential_A": [[-1.22, 3.38, 7.08], [-0.3, 6.77, 7.08], [-4.65, 6.77, 8.4], [-2.99, 3.38, 8.4], [-6.14, 3.39, 8.22], [-1.5, 6.77, 8.23], [-5.0, 2.09, 8.18], [-2.65, 1.29, 8.18], [-4.99, 4.68, 8.17], [-2.64, 5.48, 8.17], [-0.45, 6.77, 9.61], [-1.07, 3.39, 9.61], [-4.16, 6.77, 10.39], [-3.48, 3.39, 10.39], [-1.51, 3.39, 11.67], [-6.13, 6.77, 11.67], [-3.06, 6.77, 11.7], [-4.59, 3.39, 11.7], [-1.97, 5.47, 11.7], [-5.68, 4.69, 11.7], [-1.97, 1.31, 11.7], [-5.67, 2.08, 11.7], [-3.5, 3.39, 12.99], [-4.15, 0.0, 12.99], [-1.09, 3.39, 13.76], [-0.44, 0.0, 13.76], [-4.59, 0.0, 15.07], [-3.06, 3.39, 15.07], [-6.12, 3.39, 15.07], [-1.53, 0.0, 15.07], [-5.02, 2.08, 15.07], [-2.62, 1.31, 15.07], [-5.02, 4.7, 15.07], [-2.62, 5.47, 15.07], [-0.44, 0.0, 16.38], [-1.09, 3.39, 16.38], [-4.15, 0.0, 17.15], [-3.5, 3.39, 17.15], [-1.53, 3.39, 18.46], [-6.12, 0.0, 18.46], [-3.06, 0.0, 18.46], [-4.59, 3.39, 18.46], [-1.97, 5.47, 18.46], [-5.68, 4.7, 18.46], [-1.97, 1.31, 18.46], [-5.68, 2.08, 18.46], [-3.5, 3.39, 19.77], [-4.15, 0.0, 19.77], [-1.09, 3.39, 20.54], [-0.44, 0.0, 20.54], [-4.55, 0.05, 21.82], [-3.09, 3.43, 21.82], [-6.14, 3.41, 21.85], [-1.5, 0.02, 21.85], [-4.99, 2.15, 21.83], [-2.55, 1.36, 21.84], [-5.1, 4.75, 21.84], [-2.65, 5.53, 21.84], [-0.35, 6.69, 23.13], [-1.16, 3.47, 23.14], [-4.0, 0.36, 23.94], [-3.64, 3.7, 23.93], [-1.82, 3.78, 25.07], [-5.83, 0.4, 25.07], [-2.97, 0.39, 25.33], [-4.69, 3.79, 25.32], [-1.78, 5.87, 25.41], [-5.59, 5.19, 25.34], [-2.09, 1.81, 25.48], [-5.87, 2.49, 25.46], [-3.49, 3.86, 26.48], [-4.18, 0.4, 26.49], [-7.34, 3.38, 7.08], [-6.42, 6.77, 7.08], [-10.77, 6.77, 8.4], [-9.11, 3.38, 8.4], [-0.02, 3.39, 8.22], [-7.62, 6.77, 8.23], [-11.11, 2.09, 8.18], [-8.76, 1.29, 8.18], [-11.11, 4.68, 8.17], [-8.76, 5.48, 8.17], [-6.57, 6.77, 9.61], [-7.19, 3.39, 9.61], [-10.28, 6.77, 10.39], [-9.6, 3.39, 10.39], [-7.62, 3.39, 11.67], [-0.02, 6.77, 11.67], [-9.18, 6.77, 11.7], [-10.7, 3.39, 11.7], [-8.09, 5.47, 11.7], [-11.79, 4.69, 11.7], [-8.09, 1.31, 11.7], [-11.79, 2.08, 11.7], [-9.61, 3.39, 12.99], [-10.27, 0.0, 12.99], [-7.21, 3.39, 13.76], [-6.55, 0.0, 13.76], [-10.71, 0.0, 15.07], [-9.18, 3.39, 15.07], [0.0, 3.39, 15.07], [-7.65, 0.0, 15.07], [-11.14, 2.08, 15.07], [-8.74, 1.31, 15.07], [-11.14, 4.7, 15.07], [-8.74, 5.47, 15.07], [-6.55, 0.0, 16.38], [-7.21, 3.39, 16.38], [-10.27, 0.0, 17.15], [-9.61, 3.39, 17.15], [-7.65, 3.39, 18.46], [0.0, 0.0, 18.46], [-9.18, 0.0, 18.46], [-10.71, 3.39, 18.46], [-8.08, 5.47, 18.46], [-11.8, 4.7, 18.46], [-8.08, 1.31, 18.46], [-11.8, 2.08, 18.46], [-9.61, 3.39, 19.77], [-10.27, 0.0, 19.77], [-7.21, 3.39, 20.54], [-6.55, 0.0, 20.54], [-10.66, 6.73, 21.82], [-9.21, 3.35, 21.82], [-0.02, 3.37, 21.84], [-7.62, 6.76, 21.85], [-11.22, 2.03, 21.84], [-8.77, 1.25, 21.84], [-11.11, 4.63, 21.83], [-8.66, 5.42, 21.85], [-6.47, 0.1, 23.13], [-7.28, 3.31, 23.14], [-10.11, 6.44, 23.96], [-9.76, 3.07, 23.93], [-7.94, 3.01, 25.08], [-11.94, 6.39, 25.07], [-9.09, 6.39, 25.36], [-10.81, 3.01, 25.31], [-8.2, 4.98, 25.46], [-11.99, 4.31, 25.44], [-7.89, 0.92, 25.44], [-11.72, 1.61, 25.38], [-9.62, 2.93, 26.48], [-10.29, 6.39, 26.51], [-11.18, 1.7, 50.52], [-11.19, 3.84, 48.59], [-9.15, 0.53, 48.66], [-11.19, 6.14, 47.16], [-9.15, 2.78, 47.1], [-11.19, 1.62, 45.62], [-9.15, 5.08, 45.64], [-9.15, 0.57, 43.41], [-11.19, 3.96, 43.41], [-9.15, 2.81, 41.16], [-11.19, 6.2, 41.16], [-9.15, 5.09, 39.7], [-11.19, 1.7, 39.7], [-9.15, 0.59, 38.24], [-11.19, 3.97, 38.24], [-11.19, 6.21, 36.0], [-9.15, 2.83, 36.0], [-11.19, 1.76, 33.9], [-9.15, 5.09, 33.87], [-11.2, 4.02, 32.3], [-9.16, 0.61, 32.37], [-11.2, 6.31, 30.93], [-9.15, 2.86, 30.84], [-11.21, 1.59, 28.79], [-3.03, 1.7, 50.52], [-3.03, 3.84, 48.59], [-0.99, 0.53, 48.66], [-3.03, 6.14, 47.16], [-1.0, 2.78, 47.1], [-3.03, 1.62, 45.62], [-0.99, 5.08, 45.64], [-0.99, 0.57, 43.41], [-3.03, 3.96, 43.41], [-0.99, 2.81, 41.16], [-3.03, 6.2, 41.16], [-0.99, 5.09, 39.7], [-3.03, 1.7, 39.7], [-0.99, 0.59, 38.24], [-3.03, 3.97, 38.24], [-3.03, 6.21, 36.0], [-0.99, 2.83, 36.0], [-3.05, 1.77, 33.89], [-1.0, 5.1, 33.88], [-3.03, 4.04, 32.3], [-1.01, 0.61, 32.37], [-3.03, 6.33, 30.91], [-0.99, 2.89, 30.89], [-3.06, 1.91, 28.76], [-7.11, 1.7, 50.52], [-7.11, 3.84, 48.59], [-5.07, 0.53, 48.66], [-7.11, 6.14, 47.16], [-5.07, 2.78, 47.1], [-7.11, 1.62, 45.62], [-5.07, 5.08, 45.64], [-5.07, 0.57, 43.41], [-7.11, 3.96, 43.41], [-5.07, 2.81, 41.16], [-7.11, 6.2, 41.16], [-5.07, 5.09, 39.7], [-7.11, 1.7, 39.7], [-5.07, 0.59, 38.24], [-7.11, 3.97, 38.24], [-7.11, 6.21, 36.0], [-5.07, 2.83, 36.0], [-7.11, 1.77, 33.88], [-5.09, 5.1, 33.86], [-7.12, 4.02, 32.3], [-5.06, 0.6, 32.35], [-7.12, 6.32, 30.9], [-5.09, 2.88, 30.85], [-7.15, 1.7, 28.93]], "relaxed_positions_A": [[-1.22, 3.38, 7.08], [-0.3, 6.77, 7.08], [-4.65, 6.77, 8.4], [-2.99, 3.38, 8.4], [-6.14, 3.39, 8.22], [-1.5, 6.77, 8.23], [-5.0, 2.09, 8.18], [-2.65, 1.29, 8.18], [-4.99, 4.68, 8.17], [-2.64, 5.48, 8.17], [-0.45, 6.77, 9.61], [-1.07, 3.39, 9.61], [-4.16, 6.77, 10.39], [-3.48, 3.39, 10.39], [-1.51, 3.39, 11.67], [-6.13, 6.77, 11.67], [-3.06, 6.77, 11.7], [-4.59, 3.39, 11.7], [-1.97, 5.47, 11.7], [-5.68, 4.69, 11.7], [-1.97, 1.31, 11.7], [-5.67, 2.08, 11.7], [-3.5, 3.39, 12.99], [-4.15, 0.0, 12.99], [-1.09, 3.39, 13.76], [-0.44, 0.0, 13.76], [-4.59, 0.0, 15.07], [-3.06, 3.39, 15.07], [-6.12, 3.39, 15.07], [-1.53, 0.0, 15.07], [-5.02, 2.08, 15.07], [-2.62, 1.31, 15.07], [-5.02, 4.7, 15.07], [-2.62, 5.47, 15.07], [-0.44, 0.0, 16.38], [-1.09, 3.39, 16.38], [-4.15, 0.0, 17.15], [-3.5, 3.39, 17.15], [-1.53, 3.39, 18.46], [-6.12, 0.0, 18.46], [-3.06, 0.0, 18.46], [-4.59, 3.39, 18.46], [-1.97, 5.47, 18.46], [-5.68, 4.7, 18.46], [-1.97, 1.31, 18.46], [-5.68, 2.08, 18.46], [-3.5, 3.39, 19.77], [-4.15, 0.0, 19.77], [-1.09, 3.39, 20.54], [-0.44, 0.0, 20.54], [-4.56, 0.05, 21.85], [-3.09, 3.43, 21.85], [-6.14, 3.41, 21.85], [-1.5, 0.02, 21.85], [-4.99, 2.15, 21.83], [-2.54, 1.36, 21.85], [-5.11, 4.76, 21.86], [-2.66, 5.53, 21.84], [-0.36, 6.69, 23.13], [-1.16, 3.47, 23.14], [-4.02, 0.34, 23.93], [-3.62, 3.69, 23.93], [-1.81, 3.77, 25.1], [-5.85, 0.38, 25.1], [-2.99, 0.38, 25.33], [-4.67, 3.77, 25.31], [-1.79, 5.86, 25.4], [-5.6, 5.16, 25.31], [-2.09, 1.78, 25.45], [-5.86, 2.47, 25.43], [-3.49, 3.85, 26.47], [-4.2, 0.39, 26.48], [-7.34, 3.38, 7.08], [-6.42, 6.77, 7.08], [-10.77, 6.77, 8.4], [-9.11, 3.38, 8.4], [-0.02, 3.39, 8.22], [-7.62, 6.77, 8.23], [-11.11, 2.09, 8.18], [-8.76, 1.29, 8.18], [-11.11, 4.68, 8.17], [-8.76, 5.48, 8.17], [-6.57, 6.77, 9.61], [-7.19, 3.39, 9.61], [-10.28, 6.77, 10.39], [-9.6, 3.39, 10.39], [-7.62, 3.39, 11.67], [-0.02, 6.77, 11.67], [-9.18, 6.77, 11.7], [-10.7, 3.39, 11.7], [-8.09, 5.47, 11.7], [-11.79, 4.69, 11.7], [-8.09, 1.31, 11.7], [-11.79, 2.08, 11.7], [-9.61, 3.39, 12.99], [-10.27, 0.0, 12.99], [-7.21, 3.39, 13.76], [-6.55, 0.0, 13.76], [-10.71, 0.0, 15.07], [-9.18, 3.39, 15.07], [0.0, 3.39, 15.07], [-7.65, 0.0, 15.07], [-11.14, 2.08, 15.07], [-8.74, 1.31, 15.07], [-11.14, 4.7, 15.07], [-8.74, 5.47, 15.07], [-6.55, 0.0, 16.38], [-7.21, 3.39, 16.38], [-10.27, 0.0, 17.15], [-9.61, 3.39, 17.15], [-7.65, 3.39, 18.46], [0.0, 0.0, 18.46], [-9.18, 0.0, 18.46], [-10.71, 3.39, 18.46], [-8.08, 5.47, 18.46], [-11.8, 4.7, 18.46], [-8.08, 1.31, 18.46], [-11.8, 2.08, 18.46], [-9.61, 3.39, 19.77], [-10.27, 0.0, 19.77], [-7.21, 3.39, 20.54], [-6.55, 0.0, 20.54], [-10.67, 6.73, 21.85], [-9.21, 3.34, 21.85], [-0.02, 3.37, 21.85], [-7.62, 6.76, 21.85], [-11.22, 2.02, 21.85], [-8.78, 1.25, 21.84], [-11.11, 4.63, 21.83], [-8.66, 5.41, 21.86], [-6.47, 0.1, 23.13], [-7.28, 3.3, 23.14], [-10.14, 6.44, 23.94], [-9.74, 3.08, 23.92], [-7.92, 3.01, 25.11], [-11.96, 6.39, 25.1], [-9.11, 6.39, 25.34], [-10.79, 3.01, 25.31], [-8.21, 4.99, 25.42], [-11.98, 4.31, 25.42], [-7.9, 0.91, 25.41], [-11.72, 1.63, 25.33], [-9.6, 2.92, 26.47], [-10.31, 6.39, 26.49], [-11.19, 1.7, 50.45], [-11.2, 3.84, 48.52], [-9.16, 0.52, 48.58], [-11.2, 6.13, 47.09], [-9.16, 2.78, 47.03], [-11.2, 1.62, 45.55], [-9.16, 5.07, 45.57], [-9.15, 0.56, 43.33], [-11.19, 3.95, 43.33], [-9.15, 2.8, 41.09], [-11.19, 6.19, 41.09], [-9.15, 5.08, 39.63], [-11.19, 1.69, 39.63], [-9.15, 0.58, 38.17], [-11.19, 3.97, 38.17], [-11.19, 6.21, 35.92], [-9.15, 2.82, 35.92], [-11.19, 1.77, 33.74], [-9.15, 5.1, 33.71], [-11.2, 4.03, 32.24], [-9.16, 0.62, 32.27], [-11.19, 6.32, 30.85], [-9.15, 2.88, 30.77], [-11.21, 1.66, 28.88], [-3.03, 1.7, 50.45], [-3.04, 3.84, 48.52], [-1.0, 0.52, 48.58], [-3.04, 6.13, 47.09], [-1.0, 2.78, 47.03], [-3.04, 1.62, 45.55], [-1.0, 5.07, 45.57], [-1.0, 0.56, 43.33], [-3.04, 3.95, 43.33], [-1.0, 2.8, 41.09], [-3.04, 6.19, 41.09], [-1.0, 5.08, 39.63], [-3.04, 1.69, 39.63], [-1.0, 0.58, 38.17], [-3.04, 3.97, 38.17], [-3.04, 6.21, 35.92], [-1.0, 2.82, 35.92], [-3.05, 1.78, 33.74], [-1.0, 5.11, 33.72], [-3.03, 4.05, 32.23], [-1.0, 0.63, 32.27], [-3.03, 6.33, 30.84], [-0.99, 2.9, 30.82], [-3.04, 1.8, 28.88], [-7.11, 1.7, 50.45], [-7.12, 3.84, 48.52], [-5.08, 0.52, 48.58], [-7.12, 6.13, 47.09], [-5.08, 2.78, 47.03], [-7.12, 1.62, 45.55], [-5.08, 5.07, 45.57], [-5.08, 0.56, 43.33], [-7.12, 3.95, 43.33], [-5.08, 2.8, 41.09], [-7.12, 6.19, 41.09], [-5.08, 5.08, 39.63], [-7.12, 1.69, 39.63], [-5.08, 0.58, 38.17], [-7.12, 3.97, 38.17], [-7.12, 6.21, 35.92], [-5.08, 2.82, 35.92], [-7.11, 1.77, 33.72], [-5.09, 5.11, 33.71], [-7.12, 4.04, 32.22], [-5.07, 0.62, 32.26], [-7.12, 6.33, 30.82], [-5.09, 2.89, 30.77], [-7.13, 1.71, 28.93]], "largest_force_eV_per_A": 0.017}, "notes_on_the_results": {"warnings": ["The slab of TlErS₂ carries a field, by which its levels are put 0.16 eV higher at the interface than in its middle. The values are less sure for that.", "TlErS₂'s bare levels, and so the dipole, are those of its partly filled plane, and may be far from a real surface's. So may the line-up, where the crystals hardly bond.", "In r²SCAN's narrower gaps the two crystals' bands overlap, so charge that passes between them may make the offsets too small."]}, "run_times": ["structure search with the learned potential PET-MAD and D3 (216 atoms): 425 s on 16 vCPUs (AMD EPYC).", "r²SCAN+rVV10 potentials and edges of a bulk crystal in our DFT code, 2 runs (4 to 12 atoms): 5 to 7 s each on 16 vCPUs (AMD EPYC).", "HSE06 band edges of a bulk crystal in our DFT code (12 atoms): 10 s on 16 vCPUs (AMD EPYC).", "HSE06 band edges of a bulk crystal in our DFT code (4 atoms): 23 s on 16 vCPUs (AMD EPYC).", "r²SCAN+rVV10 relaxation of a slab in our DFT code, 3 runs (72 to 216 atoms): 102 to 841 s each on 16 vCPUs (AMD EPYC).", "r²SCAN+rVV10 single point of a slab in our DFT code, 3 runs (72 to 216 atoms): 43 to 364 s each on 16 vCPUs (AMD EPYC)."]}